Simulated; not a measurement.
{"series": "Adsorption of the hydrides of C, N, O and F on hydroxylated rutile SnO₂(110), with 4.7 terminal OH and 4.7 bridging OH per nm²", "what_changes": "the element", "about": "These values are gathered from the members' own records, and the series may have further members that aren't given here. A pair of members is compared in the methods that have both. The methods disagree on it if two put it in opposite orders, each by more than any stated margin, and it's otherwise too close to tell if one is within that margin. Signs are counted likewise. A percentage is null where the mean size is within the margin. Agreement between methods doesn't show that they're right.", "quantities": [{"quantity": "adsorption energy, in eV", "methods_and_checks": ["Plane-wave PAW DFT, with one adsorbate in a periodic slab's cell. A learned potential proposed the poses, r²SCAN+rVV10 relaxed the best, and the other functionals took its lowest structure, which they relaxed again on metals and left as it was elsewhere, so another form may be lower in them. Each value is for the lowest structure found in which the adsorbate stays whole, counted from the clean slab and the free adsorbate, and is negative for binding. A member that reacted in every start, or in effect in its lowest structure, is missing. Reactions weren't searched for and no barrier was calculated, so a member with no remark on a lower product may be only metastable too. Members can also differ in their cell, as each one's coverage shows, and unlike surfaces in their slab's thickness and in how fully they're ended."], "members": [{"member": "CH4", "note": "0.8 per nm²; no bond to the surface; its class is unchecked against measurements", "r²SCAN+rVV10": -0.17, "rev-vdW-DF2": -0.14, "RPBE-D3": -0.16, "HSE06-D3": -0.18, "ωB97M-V": -0.17}, {"member": "NH3", "note": "0.8 per nm²; hydrogen-bonded; the search also met a lower product of a reaction, at -0.68 eV in r²SCAN+rVV10; its class is unchecked against measurements", "r²SCAN+rVV10": -0.59, "rev-vdW-DF2": -0.58, "RPBE-D3": -0.53, "HSE06-D3": -0.58, "ωB97M-V": -0.51}, {"member": "HF", "note": "0.8 per nm²; H bonded to the surface's O at 1.25 Å, hydrogen-bonded, with 1 F–H bond much stretched; its class is unchecked against measurements; its own record has a doubt", "r²SCAN+rVV10": -0.75, "rev-vdW-DF2": -0.63, "RPBE-D3": -0.5, "HSE06-D3": -0.7, "ωB97M-V": -0.65}], "agreement": {"margin": 0.05, "all methods": {"on_each_member's_sign": {"agree": 3, "disagree": 0}, "on_each_pair's_order": {"agree": 2, "disagree": 0, "too_close_to_tell": 1}}, "rev-vdW-DF2 against r²SCAN+rVV10": {"on_each_member's_sign": {"agree": 3, "disagree": 0}, "on_each_pair's_order": {"agree": 2, "disagree": 0, "too_close_to_tell": 1}, "mean_difference": 0.0533, "mean_absolute_difference_as_percent_of_the_mean_size": 10.6, "mean_absolute_difference_in_changes_between_members_as_percent_of_their_mean_size": 19.0}, "RPBE-D3 against r²SCAN+rVV10": {"on_each_member's_sign": {"agree": 3, "disagree": 0}, "on_each_pair's_order": {"agree": 2, "disagree": 0, "too_close_to_tell": 1}, "mean_difference": 0.107, "mean_absolute_difference_as_percent_of_the_mean_size": 21.2, "mean_absolute_difference_in_changes_between_members_as_percent_of_their_mean_size": 41.4}, "HSE06-D3 against r²SCAN+rVV10": {"on_each_member's_sign": {"agree": 3, "disagree": 0}, "on_each_pair's_order": {"agree": 3, "disagree": 0}, "mean_difference": 0.0167, "mean_absolute_difference_as_percent_of_the_mean_size": 4.6, "mean_absolute_difference_in_changes_between_members_as_percent_of_their_mean_size": 10.3}, "ωB97M-V against r²SCAN+rVV10": {"on_each_member's_sign": {"agree": 3, "disagree": 0}, "on_each_pair's_order": {"agree": 3, "disagree": 0}, "mean_difference": 0.06, "mean_absolute_difference_as_percent_of_the_mean_size": 11.9, "mean_absolute_difference_in_changes_between_members_as_percent_of_their_mean_size": 17.2}}}]}